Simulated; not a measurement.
{"series": "The cleavage of hcp crystals on (0 0 0 1), with Cd on their sites, 1 in 4 cells", "what_changes": "the crystal", "about": "These values are gathered from the members' own records, and the series may have further members that aren't given here. A pair of members is compared in the methods that have both. The methods disagree on it if two put it in opposite orders, each by more than any stated margin, and it's otherwise too close to tell if one is within that margin. Signs are counted likewise. A percentage is null where the mean size is within the margin. Agreement between methods doesn't show that they're right.", "quantities": [{"quantity": "the change in the relaxed work of separation, in eV for each guest", "methods_and_checks": [{"for": ["Co"], "about": "The work of separation is the energy to part the crystal at a cut, per unit area, and so is the sum of the two new faces' energies. The rigid one moves the two sides apart with no atom relaxed, and the traction is its slope with the opening. The relaxed work's change for each guest is the guest's energy on the new face less that in the crystal, which is the segregation energy in Rice and Wang's theory of embrittlement. A negative one weakens the crystal. The number of guests is fixed, as in a fast fracture, and every cell is neutral. PBEsol relaxed a member in VASP 6.6.1 (a patched build), and any other functional is a single point on its structures, strained to its own lattice but for HSE06 and r²SCAN+rVV10. On the cases calculated so far, the main method missed its check against published measurements, most of them taken from abstracts or at second hand: against solutes' measured enthalpies of segregation to elements' surfaces, the sign was right in 63 of 69. The size was off by 85% (0.33 eV) at the median of 30, and typically 1.7 times the measured one, and the order was right in 87% of the pairs whose measurements differ by over 30%."}, {"for": ["Ru"], "about": "The work of separation is the energy to part the crystal at a cut, per unit area, and so is the sum of the two new faces' energies. The rigid one moves the two sides apart with no atom relaxed, and the traction is its slope with the opening. The relaxed work's change for each guest is the guest's energy on the new face less that in the crystal, which is the segregation energy in Rice and Wang's theory of embrittlement. A negative one weakens the crystal. The number of guests is fixed, as in a fast fracture, and every cell is neutral. r²SCAN relaxed a member in VASP 6.6.1 (a patched build), and any other functional is a single point on its structures, strained to its own lattice but for HSE06 and r²SCAN+rVV10. On the cases calculated so far, the main method missed its check against published measurements, most of them taken from abstracts or at second hand: against solutes' measured enthalpies of segregation to elements' surfaces, the sign was right in 63 of 69. The size was off by 85% (0.33 eV) at the median of 30, and typically 1.7 times the measured one, and the order was right in 87% of the pairs whose measurements differ by over 30%."}], "members": [{"member": "Co", "PBEsol": -2.1, "r2SCAN": -2.11, "RPBE": -2.08, "r2SCAN+rVV10": -2.1}, {"member": "Ru", "note": "From either of two starts, a single point for PBEsol's value kept under half the moments of the state that it repeats, so it may be another magnetic state's. From either of two starts, a single point for RPBE's value kept under half the moments of the state that it repeats, so it may be another magnetic state's. r²SCAN gave the host's atoms at the faces moments of up to 0.54 μB, though the crystal isn't a magnet. It tends to overstate metals' magnetism.", "r2SCAN": -2.34, "PBEsol": -2.35, "RPBE": -2.3, "r2SCAN+rVV10": -2.35}], "agreement": {"margin": 0.03, "all methods": {"on_each_member's_sign": {"agree": 2, "disagree": 0}, "on_each_pair's_order": {"agree": 1, "disagree": 0}}, "r2SCAN against PBEsol": {"on_each_member's_sign": {"agree": 2, "disagree": 0}, "on_each_pair's_order": {"agree": 1, "disagree": 0}, "mean_difference": 0.0, "mean_absolute_difference_as_percent_of_the_mean_size": 0.4, "mean_absolute_difference_in_changes_between_members_as_percent_of_their_mean_size": 8.0}, "RPBE against PBEsol": {"on_each_member's_sign": {"agree": 2, "disagree": 0}, "on_each_pair's_order": {"agree": 1, "disagree": 0}, "mean_difference": 0.035, "mean_absolute_difference_as_percent_of_the_mean_size": 1.6, "mean_absolute_difference_in_changes_between_members_as_percent_of_their_mean_size": 12.0}, "r2SCAN+rVV10 against PBEsol": {"on_each_member's_sign": {"agree": 2, "disagree": 0}, "on_each_pair's_order": {"agree": 1, "disagree": 0}, "mean_difference": 0.0, "mean_absolute_difference_as_percent_of_the_mean_size": 0.0, "mean_absolute_difference_in_changes_between_members_as_percent_of_their_mean_size": 0.0}}}, {"quantity": "the change in the peak of the rigid traction, in per cent", "methods_and_checks": [{"for": ["Co"], "about": "The work of separation is the energy to part the crystal at a cut, per unit area, and so is the sum of the two new faces' energies. The rigid one moves the two sides apart with no atom relaxed, and the traction is its slope with the opening. The relaxed work's change for each guest is the guest's energy on the new face less that in the crystal, which is the segregation energy in Rice and Wang's theory of embrittlement. A negative one weakens the crystal. The number of guests is fixed, as in a fast fracture, and every cell is neutral. PBEsol relaxed a member in VASP 6.6.1 (a patched build), and any other functional is a single point on its structures, strained to its own lattice but for HSE06 and r²SCAN+rVV10. On the cases calculated so far, the main method missed its check against published measurements, most of them taken from abstracts or at second hand: against solutes' measured enthalpies of segregation to elements' surfaces, the sign was right in 63 of 69. The size was off by 85% (0.33 eV) at the median of 30, and typically 1.7 times the measured one, and the order was right in 87% of the pairs whose measurements differ by over 30%."}, {"for": ["Ru"], "about": "The work of separation is the energy to part the crystal at a cut, per unit area, and so is the sum of the two new faces' energies. The rigid one moves the two sides apart with no atom relaxed, and the traction is its slope with the opening. The relaxed work's change for each guest is the guest's energy on the new face less that in the crystal, which is the segregation energy in Rice and Wang's theory of embrittlement. A negative one weakens the crystal. The number of guests is fixed, as in a fast fracture, and every cell is neutral. r²SCAN relaxed a member in VASP 6.6.1 (a patched build), and any other functional is a single point on its structures, strained to its own lattice but for HSE06 and r²SCAN+rVV10. On the cases calculated so far, the main method missed its check against published measurements, most of them taken from abstracts or at second hand: against solutes' measured enthalpies of segregation to elements' surfaces, the sign was right in 63 of 69. The size was off by 85% (0.33 eV) at the median of 30, and typically 1.7 times the measured one, and the order was right in 87% of the pairs whose measurements differ by over 30%."}], "members": [{"member": "Co", "PBEsol": -15.1, "r2SCAN": -18.7, "RPBE": -18.1, "r2SCAN+rVV10": -17.7}, {"member": "Ru", "note": "From either of two starts, a single point for PBEsol's value kept under half the moments of the state that it repeats, so it may be another magnetic state's. From either of two starts, a single point for RPBE's value kept under half the moments of the state that it repeats, so it may be another magnetic state's. r²SCAN gave the host's atoms at the faces moments of up to 0.54 μB, though the crystal isn't a magnet. It tends to overstate metals' magnetism.", "r2SCAN": -18.3, "PBEsol": -16.8, "RPBE": -19.0, "r2SCAN+rVV10": -17.4}], "agreement": {"margin": 1.0, "all methods": {"on_each_member's_sign": {"agree": 2, "disagree": 0}, "on_each_pair's_order": {"agree": 0, "disagree": 0, "too_close_to_tell": 1}}, "r2SCAN against PBEsol": {"on_each_member's_sign": {"agree": 2, "disagree": 0}, "on_each_pair's_order": {"agree": 0, "disagree": 0, "too_close_to_tell": 1}, "mean_difference": -2.55, "mean_absolute_difference_as_percent_of_the_mean_size": 16.0, "mean_absolute_difference_in_changes_between_members_as_percent_of_their_mean_size": 123.5}, "RPBE against PBEsol": {"on_each_member's_sign": {"agree": 2, "disagree": 0}, "on_each_pair's_order": {"agree": 0, "disagree": 0, "too_close_to_tell": 1}, "mean_difference": -2.6, "mean_absolute_difference_as_percent_of_the_mean_size": 16.3, "mean_absolute_difference_in_changes_between_members_as_percent_of_their_mean_size": 47.1}, "r2SCAN+rVV10 against PBEsol": {"on_each_member's_sign": {"agree": 2, "disagree": 0}, "on_each_pair's_order": {"agree": 0, "disagree": 0, "too_close_to_tell": 1}, "mean_difference": -1.6, "mean_absolute_difference_as_percent_of_the_mean_size": 10.0, "mean_absolute_difference_in_changes_between_members_as_percent_of_their_mean_size": 117.6}}}]}